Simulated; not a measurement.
{"formula": "In3Ga", "space_group": "P4/mmm", "property": "orbital make-up of the electronic states", "method": {"name": "r²SCAN, with Löwdin's projections of the states", "program": "our DFT code", "known_error": "In our tests on 61 crystals, our DFT code and VASP agreed within 0.05 eV on a centre and 1 point on a share nine times in ten, but another choice of orbitals often changes a share by 10 to 60% of itself, and typically moves a centre by 0.1 eV, or by 0.3 for an early metal's d and 0.7 for a metal's p."}, "notes": ["Our DFT code projects the states on free atoms' orbitals, made orthogonal by Löwdin's method, and our own script averages over energy, so counts and shares are approximate.", "A shell's centre is the mean energy of the middle 80% of its filled states, over all its element's atoms, and its marks are the means around their 10% and 90% points. Its count includes its share of the bonds, so a formally empty shell has one too.", "Energies are from the Fermi level, and states are counted down to −17 eV. A shell may have gaps between its marks, so its centre is a mean and needn't be a level. Weight in a distant band can pull a mark far out, and the centre too.", "Densities of states are of both spins, and are converged to about 5%, except beside narrow peaks and in dips. Those at the Fermi level are averaged over about 0.1 eV, so beside a steep edge they take in its tail.", "The rest of the states lies in shells that aren't named, such as most elements' outer s, or in no orbital, as between the atoms.", "These states are calculated without spin–orbit coupling, which would split In 5p."], "caution": "The crystal's structure or ground state is in some doubt; see the notes after the results.", "values": {"filled_shells": {"In 5s": {"electrons_per_atom": 1.3, "centre_eV": -4.55, "lower_mark_eV": -8.6, "upper_mark_eV": -1.0}, "In 5p": {"electrons_per_atom": 1.7, "centre_eV": -3.79, "lower_mark_eV": -8.2, "upper_mark_eV": -0.6}, "Ga 4s": {"electrons_per_atom": 1.4, "centre_eV": -4.99, "lower_mark_eV": -9.1, "upper_mark_eV": -1.2}, "Ga 4p": {"electrons_per_atom": 1.7, "centre_eV": -3.77, "lower_mark_eV": -8.3, "upper_mark_eV": -0.6}}, "states_at_the_fermi_level_per_eV_per_atom": 0.44, "mean_states_per_eV_per_atom_in_ranges_from_the_fermi_level": {"−1.5 to 0 eV": 0.43, "−0.3 to 0 eV": 0.41, "0 to 0.3 eV": 0.46, "0 to 1.5 eV": 0.45}, "shares_at_the_fermi_level_percent": {"In 5p": 49, "In 5s": 23, "Ga 4p": 17, "Ga 4s": 8, "the rest": 3}, "states_at_the_fermi_level_per_eV_per_atom_of_its_element": {"In 5s": 0.14, "In 5p": 0.29, "Ga 4s": 0.15, "Ga 4p": 0.3}}, "structure": {"cell": {"a": 3.191, "c": 9.528}, "sites": [["In", "1a", 0, 0, 0], ["In", "2h", 0.5, 0.5, 0.2699], ["Ga", "1b", 0, 0, 0.5]], "relaxed_in": "r²SCAN", "starting_structure": "a guess, made by putting other elements into another crystal's structure, and relaxing or resizing it with learned potentials"}, "ground_state": {"method": "r²SCAN", "program": "our DFT code", "energy_above_hull_meV_per_atom": 72, "magnetic_order": "none"}, "notes_on_the_results": {"notes": ["Within 1.5 eV of the Fermi level the density of states, per eV and atom and averaged over about 0.1 eV, is highest (0.48) at −1.25 eV. Within 1.5 eV of the Fermi level it is lowest (0.38) at −0.35 eV.", "The remaining notes are on the crystal's structure and ground state.", "Started from a learned potential's guess instead, DFT relaxes the crystal into another form, with space group P4/mmm and 24.19 Å³ per atom, which is 4 meV per atom lower."]}, "run_times": {"this_property": ["Our DFT code, r²SCAN single point with density of states (4 atoms, 484 k-points, 3,087-point k-mesh for the density of states): 20 s on 4 vCPUs (AMD EPYC)."]}}